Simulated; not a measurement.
{"material": "C2/c Cu₆Sn₅(100) on Pm-3m ScF₃(110)", "family": "metals on semiconductors and insulators", "design": {"substrate": "ScF3", "film": "Cu6Sn5", "fit": 1}, "method": "One abrupt interface between two stoichiometric slabs in vacuum, at 0 K, with the film strained to the substrate. Indices are on the axes of each space group's standard setting. Each crystal was relaxed beforehand in r²SCAN+rVV10 in VASP. The learned potential PET-MAD ranked its faces and endings, and with D3 chose the arrangement, and but for magnetic metals and some other magnets set the film's thinning and inner displacements and each slab's far face, which DFT holds as they are. r²SCAN+rVV10 in our DFT code (PAW, 480 eV, dipole correction) relaxed up to 6 Å on each side of the interface, and the same atoms of each slab alone, for up to three pairs of endings. The values are those of the pair with the highest work of separation less the cost of its two cuts, which is the potential's less what the bare slabs gain in DFT. Band edges are those of the unstrained bulk crystals in HSE06, plus any spin–orbit shift from r²SCAN in VASP, lined up by the atoms' potentials in each slab's middle, and followed to the interface along any field there.", "check_against_measurements": {"summary": "The barriers were compared with published measurements on 249 pairs, whatever face was measured and with a pair's two barriers related by its measured gap, and were 0.45 eV off for electrons and 0.53 for holes (root mean square), with the largest misses on wide gaps. Their differences between two substrates under one metal beat predicting none, though for electrons only narrowly without the gaps of over 5 eV, but those between two metals on one substrate didn't: they were 0.44 eV off against 0.38, though 70% of those measured at 0.2 eV or more had the right sign. The works were compared with those of 62 pairs, mostly from liquid drops on ceramics or glass and then raised by 28% (the median by which the solid metals' calculated surface energies exceed their liquids' measured surface tensions), and were 0.76 J/m² too high on average, most of all on nitrides, SiC and diamond, and their differences were worse than predicting none (1.04 against 0.54 J/m²). The dipole is unchecked. Where two metals' barriers were calculated to differ by 0.65 eV or more, the measured difference was typically a third of that, so a ranking of metals is the calculation's, and may not hold in real contacts. The 25 electron barriers that were calculated at 0.6 eV or less, with 1.5 eV or more for holes, were 0.5 eV too low on average. About a fifth of the library was added after this comparison: most of its magnets, ordered alloys and semimetals, every crystal of over 24 atoms, and those with Pr, Nd or a noble gas. Eleven electron barriers with those metals, seven of them Cr's, were then 0.77 eV off, or 0.43 without Cr on BN, which was 2.2 eV too low. Three more were stopped unfinished.", "properties": {"electron barrier": {"bar": "missed, with an error in a change of substrate of 0.63 eV, against a bar of 0.40 and 1.31 for predicting no change", "least_change_taken_as_resolved": "0.65 eV"}, "hole barrier": {"bar": "missed, with an error in a change of substrate of 0.80 eV, against a bar of 0.40 and 1.71 for predicting no change", "least_change_taken_as_resolved": "0.8 eV"}}, "failed": {"a barrier's change between two metals on one substrate": "an error of 0.44 eV, against a bar of 0.40 and 0.38 for predicting no change", "work of separation": "an error in a change of 1.04 J/m², against a bar of 0.45 and 0.54 for predicting no change"}}, "known_limit": "Against measurements of liquid metals on crystals with a gap, this method's works of separation did worse than predicting no change. They are those of ideal, clean faces, and can be many times the measured ones, above all on diamond, SiC and nitrides.", "warnings": ["Nothing tests how far the two crystals would react in time, or whether this interface could be grown. Other faces, endings or oxygen contents can give very different values."], "caution": "Some of these results are doubtful; see the notes after them.", "substrate": {"formula": "ScF3", "space_group": "Pm-3m", "lattice_lengths_A": [4.032, 4.032, 4.032], "face": "(110)", "cells_in_the_ending": 1, "outer_planes_before_relaxing": "F, ScF at 1.4 Å, F₂ at 2.9 Å (the cut goes through a plane of F₂, and leaves it partly filled, with F)", "on_the_relaxed_bare_face": "each element's outermost atom lies at a depth of 0.0 Å for F and 1.8 Å for Sc", "hse06_gap_eV": 8.79, "r2scan_rvv10_gap_without_spin_orbit_coupling_eV": 6.98, "spin_orbit_coupling_included": false, "bare_ionisation_energy_eV": 12.95, "bare_electron_affinity_eV": 4.16}, "film": {"formula": "Cu6Sn5", "space_group": "C2/c", "lattice_lengths_A": [10.944, 7.237, 9.824], "face": "(100)", "cells_in_the_ending": 1, "outer_planes_before_relaxing": "Cu₂Sn₂, Cu₂Sn₂ at 1.1 Å, Cu₂Sn₂ at 2.2 Å", "on_the_relaxed_bare_face": "each element's outermost atom lies at a depth of 0.0 Å for Sn and 0.4 Å for Cu", "note": "The lattice lengths are the unstrained crystal's, and the bare levels the strained film's.", "bare_work_function_eV": 4.48}, "fit": "1 cell of Cu₆Sn₅(100) on 3 of ScF₃(110), with [010] along [1-11], in 69.0 Å² and 150 atoms; the film is strained by +0.5% and −3.5% in the plane and +1.6% along its normal", "values": {"electron_barrier_eV": 1.97, "hole_barrier_eV": 6.82, "work_of_separation_J_per_m2": 0.36, "shortest_distance_across_A": 2.05, "interface_dipole_eV": -1.66}, "standard_errors": {"work_of_separation_J_per_m2": 0.03, "electron_barrier_eV": 0.03, "hole_barrier_eV": 0.03, "interface_dipole_eV": 0.05, "shortest_distance_across_A": 0.12}, "definitions": {"electron_barrier_eV": "The substrate's conduction edge less the Fermi level.", "hole_barrier_eV": "The Fermi level less the substrate's valence edge.", "work_of_separation_J_per_m2": "The energy to part the interface into two relaxed slabs, with the film still strained.", "shortest_distance_across_A": "The shortest distance between an atom of the substrate and one of the film.", "interface_dipole_eV": "How far joining raises the film's levels against the substrate's, from where a common vacuum level puts them.", "standard_errors": "Rough allowances for tied endings, a field in a slab, charge in r²SCAN's bands or a semimetal's gap on the k-mesh. They aren't statistical, and leave out the method's own error."}, "search": ["the learned potential PET-MAD, with D3's dispersion, relaxed 48 placings of 3 pairs of endings, and has a work of separation of 0.46 J/m² for this one", "ScF₃ ends, before relaxing and in one cell of its face, in F, ScF at 1.4 Å, F₂ at 2.9 Å (the cut goes through a plane of F₂, and leaves it partly filled, with F)", "Cu₆Sn₅ ends, before relaxing and in one cell of its face, in Cu₂Sn₂, Cu₂Sn₂ at 1.1 Å, Cu₂Sn₂ at 2.2 Å"], "other_endings": ["in the same DFT with Cu₆Sn₅ ending in Cu₂Sn₂, Cu₄Sn₂ at 1.2 Å, Cu₂Sn₂ at 2.3 Å, which ranks 0.01 J/m² behind: electron barrier 1.90 eV, hole barrier 6.89 eV, dipole −1.56 eV and work of separation 0.35 J/m², with a bare work function of 4.50 eV for Cu₆Sn₅ and Cu–F nearest across (its joined cell's furthest atom, of F, moved 1.75 Å; less sure, for a rearranged joined cell and a rearranged bare slab)", "in the same DFT with Cu₆Sn₅ ending in Cu₂Sn₂, Cu₂Sn₂ at 1.2 Å, Cu₄Sn₂ at 2.3 Å, which ranks 0.04 J/m² behind: electron barrier 2.03 eV, hole barrier 6.77 eV, dipole −1.61 eV and work of separation 0.31 J/m², with a bare work function of 4.58 eV for Cu₆Sn₅ and Cu–F nearest across (its joined cell's furthest atom, of Sn, moved 0.48 Å; less sure, for a rearranged bare slab)", "another pair of endings ties with the first, in this ranking or in the potential's alone, so its values could have come first"], "bonding": "shortest distance across 2.05 Å (Cu–F, the film's atom first); contacts within 1.17 times their covalent radii and 0.7 Å of both atoms' shortest: Cu–F 1.5 per nm² at 2.05 Å, Sn–Sc 2.9 per nm² at 3.11–3.61 Å", "structure": {"cell_A": [[4.032, 5.701, 0.0], [-8.063, 5.701, 0.0], [0.0, 0.0, 50.4]], "symbols": "F Sc F F F Sc F F F Sc F F F Sc F F F Sc F F F Sc F F F Sc F F F Sc F F F Sc F F F Sc F F F Sc F F F Sc F F F Sc F F F Sc F F F Sc F F F Sc F F F Sc F F F Sc F F F Sc F F F Sc F F F Sc F F Sn Sn Cu Cu Cu Cu Cu Cu Sn Sn Cu Cu Sn Sn Cu Cu Sn Sn Sn Sn Cu Cu Sn Sn Cu Cu Cu Cu Cu Cu Sn Sn Cu Cu Sn Sn Cu Cu Sn Sn Sn Sn Cu Cu Sn Sn Cu Cu Cu Cu Cu Cu Sn Sn Cu Cu Sn Sn Cu Cu Sn Sn Sn Sn Cu Cu", "substrate_atoms": 84, "positions_from_the_learned_potential_A": [[-4.03, 6.42, 6.75], [-4.03, 5.71, 8.43], [-2.01, 5.47, 8.46], [-4.03, 9.79, 9.66], [-4.03, 7.08, 9.84], [-4.03, 8.56, 11.22], [-2.01, 8.55, 11.25], [-4.03, 7.13, 12.64], [-4.03, 9.98, 12.64], [-4.03, 5.7, 14.07], [-2.02, 5.7, 14.07], [-4.03, 9.98, 15.49], [-4.03, 7.13, 15.49], [-4.03, 8.55, 16.92], [-2.02, 8.55, 16.92], [-4.03, 7.13, 18.34], [-4.03, 9.98, 18.34], [-4.03, 5.7, 19.77], [-2.02, 5.7, 19.77], [-4.03, 9.98, 21.19], [-4.03, 7.13, 21.19], [-4.03, 8.56, 22.58], [-2.01, 8.5, 22.63], [-4.12, 7.04, 23.97], [-3.93, 9.8, 24.2], [-4.05, 5.74, 25.41], [-2.03, 5.59, 25.33], [-3.9, 6.91, 26.9], [-0.0, 0.72, 6.75], [0.01, 0.01, 8.43], [-6.04, 5.47, 8.46], [-0.0, 4.08, 9.66], [0.0, 1.38, 9.84], [0.0, 2.85, 11.22], [-6.04, 8.55, 11.25], [0.0, 1.43, 12.64], [0.0, 4.28, 12.64], [0.0, 0.0, 14.07], [-6.05, 5.7, 14.07], [0.0, 4.28, 15.49], [-0.0, 1.43, 15.49], [-0.0, 2.85, 16.92], [2.02, 2.85, 16.92], [-0.0, 1.43, 18.34], [-0.0, 4.28, 18.34], [0.0, 0.0, 19.77], [-6.05, 5.7, 19.77], [0.0, 4.28, 21.19], [-0.0, 1.43, 21.19], [0.01, 2.83, 22.55], [2.02, 2.95, 22.64], [0.12, 1.21, 23.79], [-0.06, 3.96, 24.24], [-0.02, 0.05, 25.35], [-6.07, 5.68, 25.6], [-0.43, 1.67, 26.39], [-0.0, 6.42, 6.75], [0.01, 5.71, 8.43], [2.02, 5.47, 8.46], [-4.03, 4.08, 9.66], [0.0, 7.08, 9.84], [-4.03, 2.85, 11.22], [-2.01, 2.85, 11.25], [0.0, 7.13, 12.64], [-4.03, 4.28, 12.64], [-0.0, 5.7, 14.07], [2.02, 5.7, 14.07], [-4.03, 4.28, 15.49], [-0.0, 7.13, 15.49], [-4.03, 2.85, 16.92], [-2.02, 2.85, 16.92], [-0.0, 7.13, 18.34], [-4.03, 4.28, 18.34], [-0.0, 5.7, 19.77], [2.02, 5.7, 19.77], [-4.03, 4.28, 21.19], [-0.0, 7.13, 21.19], [-4.03, 2.86, 22.58], [-2.01, 2.85, 22.65], [0.03, 7.13, 24.08], [-4.11, 4.14, 24.17], [-0.0, 5.61, 25.3], [2.01, 5.44, 25.28], [0.04, 5.84, 27.18], [-0.43, 8.21, 43.65], [0.62, 1.15, 43.65], [-1.92, 1.63, 43.33], [-5.77, 4.75, 43.34], [1.56, 3.44, 42.34], [-2.29, 6.57, 42.34], [-5.18, 6.96, 42.33], [0.22, 6.04, 42.32], [-3.66, 8.94, 42.56], [-1.14, 3.94, 42.56], [-6.87, 5.47, 41.21], [-2.98, 2.43, 41.21], [-4.07, 4.79, 41.32], [2.64, 5.72, 41.32], [0.45, 4.41, 40.29], [-3.57, 7.28, 40.29], [-6.24, 7.81, 40.02], [-0.93, 6.76, 40.02], [-1.3, 2.69, 39.27], [-2.53, 9.51, 39.27], [0.05, 0.41, 39.03], [-3.96, 3.3, 39.03], [-3.33, 5.76, 38.11], [1.98, 4.7, 38.11], [-0.65, 4.99, 38.06], [-4.48, 8.13, 38.06], [-1.06, 1.22, 36.93], [-5.1, 4.07, 36.93], [-3.74, 10.26, 36.92], [-2.42, 3.58, 36.93], [-6.3, 6.64, 36.92], [0.14, 7.21, 36.93], [-5.51, 8.86, 35.8], [-1.68, 5.72, 35.8], [-2.83, 8.09, 35.75], [-0.07, 3.46, 35.74], [-2.22, 2.01, 34.81], [-6.22, 4.9, 34.81], [3.22, 5.46, 34.59], [-3.63, 4.32, 34.59], [0.03, 6.01, 33.77], [-5.22, 7.15, 33.77], [1.43, 3.76, 33.55], [-2.63, 6.58, 33.55], [-2.0, 9.08, 32.59], [-0.73, 2.35, 32.58], [-3.34, 2.6, 32.6], [-7.16, 5.77, 32.59], [0.33, 4.61, 31.42], [-3.73, 7.3, 31.45], [-6.43, 7.92, 31.51], [-1.09, 6.89, 31.47], [-4.93, 10.01, 31.42], [-2.51, 4.78, 31.36], [-0.15, 0.87, 30.34], [-4.44, 3.35, 30.44], [-5.62, 5.76, 30.17], [1.21, 6.86, 30.12], [-0.92, 5.28, 29.29], [-4.86, 8.22, 29.49], [0.76, 3.25, 29.12], [-2.42, 7.43, 28.95], [-2.9, 3.81, 28.27], [-4.05, 10.41, 28.35], [-1.18, 1.74, 28.25], [-5.5, 4.02, 28.28]], "relaxed_positions_A": [[-4.03, 6.42, 6.75], [-4.03, 5.71, 8.43], [-2.01, 5.47, 8.46], [-4.03, 9.79, 9.66], [-4.03, 7.08, 9.84], [-4.03, 8.56, 11.22], [-2.01, 8.55, 11.25], [-4.03, 7.13, 12.64], [-4.03, 9.98, 12.64], [-4.03, 5.7, 14.07], [-2.02, 5.7, 14.07], [-4.03, 9.98, 15.49], [-4.03, 7.13, 15.49], [-4.03, 8.55, 16.92], [-2.02, 8.55, 16.92], [-4.03, 7.13, 18.34], [-4.03, 9.98, 18.34], [-4.03, 5.7, 19.77], [-2.02, 5.7, 19.77], [-4.03, 9.98, 21.19], [-4.03, 7.13, 21.19], [-4.04, 8.55, 22.62], [-2.02, 8.51, 22.6], [-4.12, 7.01, 23.92], [-3.95, 9.81, 24.18], [-4.08, 5.77, 25.46], [-2.05, 5.64, 25.34], [-4.01, 7.12, 26.76], [-0.0, 0.72, 6.75], [0.01, 0.01, 8.43], [-6.04, 5.47, 8.46], [-0.0, 4.08, 9.66], [0.0, 1.38, 9.84], [0.0, 2.85, 11.22], [-6.04, 8.55, 11.25], [0.0, 1.43, 12.64], [0.0, 4.28, 12.64], [0.0, 0.0, 14.07], [-6.05, 5.7, 14.07], [0.0, 4.28, 15.49], [0.0, 1.43, 15.49], [0.0, 2.85, 16.92], [2.02, 2.85, 16.92], [0.0, 1.43, 18.34], [0.0, 4.28, 18.34], [0.0, 0.0, 19.77], [-6.05, 5.7, 19.77], [0.0, 4.28, 21.19], [0.0, 1.43, 21.19], [0.0, 2.82, 22.59], [2.01, 2.96, 22.62], [0.12, 1.2, 23.76], [-0.12, 3.99, 24.23], [-0.07, 0.06, 25.38], [-6.11, 5.69, 25.53], [-0.55, 1.72, 26.27], [-0.0, 6.42, 6.75], [0.01, 5.71, 8.43], [2.02, 5.47, 8.46], [-4.03, 4.08, 9.66], [0.0, 7.08, 9.84], [-4.03, 2.85, 11.22], [-2.01, 2.85, 11.25], [0.0, 7.13, 12.64], [-4.03, 4.28, 12.64], [0.0, 5.7, 14.07], [2.02, 5.7, 14.07], [-4.03, 4.28, 15.49], [0.0, 7.13, 15.49], [-4.03, 2.85, 16.92], [-2.02, 2.85, 16.92], [0.0, 7.13, 18.34], [-4.03, 4.28, 18.34], [0.0, 5.7, 19.77], [2.02, 5.7, 19.77], [-4.03, 4.28, 21.19], [0.0, 7.13, 21.19], [-4.04, 2.87, 22.62], [-2.02, 2.84, 22.6], [0.02, 7.13, 24.06], [-4.1, 4.17, 24.14], [-0.03, 5.63, 25.33], [1.97, 5.42, 25.18], [0.11, 5.91, 27.18], [-0.37, 8.21, 43.66], [0.68, 1.15, 43.66], [-1.86, 1.63, 43.34], [-5.71, 4.75, 43.35], [1.61, 3.44, 42.35], [-2.23, 6.57, 42.35], [-5.12, 6.96, 42.33], [0.28, 6.04, 42.33], [-3.6, 8.94, 42.57], [-1.08, 3.94, 42.57], [-6.81, 5.47, 41.21], [-2.92, 2.43, 41.21], [-4.01, 4.79, 41.33], [2.7, 5.72, 41.32], [0.51, 4.41, 40.3], [-3.51, 7.28, 40.3], [-6.18, 7.81, 40.03], [-0.87, 6.76, 40.03], [-1.24, 2.69, 39.27], [-2.47, 9.5, 39.27], [0.1, 0.41, 39.03], [-3.9, 3.3, 39.03], [-3.27, 5.75, 38.12], [2.03, 4.7, 38.12], [-0.59, 4.99, 38.06], [-4.42, 8.13, 38.06], [-1.01, 1.22, 36.93], [-5.04, 4.07, 36.93], [-3.68, 10.26, 36.93], [-2.36, 3.58, 36.93], [-6.24, 6.63, 36.93], [0.2, 7.21, 36.93], [-5.46, 8.86, 35.8], [-1.62, 5.72, 35.8], [-2.77, 8.09, 35.75], [-0.01, 3.45, 35.75], [-2.16, 2.01, 34.82], [-6.16, 4.9, 34.81], [3.28, 5.46, 34.6], [-3.57, 4.32, 34.6], [0.09, 6.01, 33.77], [-5.16, 7.15, 33.77], [1.49, 3.76, 33.55], [-2.57, 6.58, 33.56], [-1.94, 9.08, 32.62], [-0.67, 2.32, 32.6], [-3.28, 2.6, 32.61], [-7.09, 5.76, 32.6], [0.4, 4.55, 31.41], [-3.64, 7.31, 31.46], [-6.37, 7.9, 31.5], [-1.02, 6.87, 31.48], [-4.87, 9.98, 31.46], [-2.48, 4.78, 31.41], [-0.11, 0.84, 30.36], [-4.41, 3.34, 30.46], [-5.55, 5.75, 30.16], [1.27, 6.87, 30.15], [-0.86, 5.23, 29.33], [-4.77, 8.21, 29.49], [0.83, 3.2, 29.05], [-2.31, 7.43, 28.97], [-2.89, 3.77, 28.23], [-4.03, 10.42, 28.31], [-1.13, 1.67, 28.23], [-5.47, 4.03, 28.28]], "largest_force_eV_per_A": 0.055}, "notes_on_the_results": {"warnings": ["ScF₃'s bare levels, and so the dipole, are those of its partly filled plane, and may be far from a real surface's. So may the line-up, where the crystals hardly bond.", "The joined cell has rearranged, moving an atom of F in ScF₃ by 1.2 Å, and another search could end elsewhere.", "Alone, the slab of ScF₃ has rearranged, moving an atom of F by 1.5 Å. Its bare levels are that slab's, and the work is measured against it."]}, "run_times": ["structure search with the learned potential PET-MAD and D3 (150 atoms): 515 s on 16 vCPUs (AMD EPYC).", "r²SCAN+rVV10 potentials and edges of a bulk crystal in our DFT code (4 atoms): 6 s on 16 vCPUs (AMD EPYC).", "HSE06 band edges of a bulk crystal in our DFT code (4 atoms): 5 s on 16 vCPUs (AMD EPYC).", "r²SCAN+rVV10 relaxation of a slab in our DFT code, 7 runs (66 to 150 atoms): 65 to 843 s each on 16 vCPUs (AMD EPYC).", "r²SCAN+rVV10 single point of a slab in our DFT code, 3 runs (150 atoms): 219 to 252 s each on 60 vCPUs (AMD EPYC, Intel Xeon).", "r²SCAN+rVV10 single point of a slab in our DFT code, 4 runs (66 to 84 atoms): 111 to 152 s each on 16 vCPUs (AMD EPYC)."]}